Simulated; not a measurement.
{"formula": "Rh3Zn2Ga", "space_group": "P-3m1", "property": "Bader charges", "method": {"name": "r²SCAN, with Bader's analysis of the density", "program": "our DFT code", "known_error": "In our tests on over 100 crystals, our DFT code's and VASP's mean charges of an element differed by 0.01 e in the median, and by about 0.3 e at most, in perchlorates, where our DFT code's match a calculation with all the electrons."}, "notes": ["A Bader charge is not an oxidation state: in a salt it's usually smaller, and in an alloy it also counts how the atoms share the space.", "Our own script averages the atoms' charges, and gives any maximum of the density on a bond between two like atoms of a non-metal or metalloid to those atoms.", "Electrons between the atoms, as in an electride, count as an atom's unless the density has a maximum there."], "structure": {"cell": {"a": 4.225, "c": 10.346}, "sites": [["Rh", "2c", 0, 0, 0.2473], ["Rh", "2d", "1/3", "2/3", 0.0832], ["Rh", "2d", "1/3", "2/3", 0.5864], ["Zn", "1a", 0, 0, 0], ["Zn", "1b", 0, 0, 0.5], ["Zn", "2d", "1/3", "2/3", 0.3373], ["Ga", "2d", "1/3", "2/3", 0.8332]], "relaxed_in": "r²SCAN", "starting_structure": "a guess, made by putting other elements into another crystal's structure, and relaxing or resizing it with learned potentials"}, "values": {"mean_charges_e": {"Rh": -0.54, "Zn": 0.49, "Ga": 0.64}, "mean_basin_volumes_Å3": {"Rh": 16.2, "Zn": 10.3, "Ga": 10.8}}, "ground_state": {"method": "r²SCAN", "program": "our DFT code", "energy_above_hull_meV_per_atom": 0, "magnetic_order": "none"}, "run_times": {"this_property": ["Our DFT code, r²SCAN single point with Bader charges (12 atoms, 576 k-points): 57 s on 4 vCPUs (Intel Xeon)."]}}